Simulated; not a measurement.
{"series": "Reactions of InHF2 in the gas: exchange at In–F", "what_changes": "the other molecule", "about": "These values are gathered from the members' own records, and the series may have further members that aren't given here. A pair of members is compared in the methods that have both. The methods disagree on it if two put it in opposite orders, each by more than any stated margin, and it's otherwise too close to tell if one is within that margin. Signs are counted likewise. A percentage is null where the mean size is within the margin. Agreement between methods doesn't show that they're right.", "quantities": [{"quantity": "the reaction's enthalpy at 298 K, in kJ/mol", "methods_and_checks": ["Single points in def2-TZVPD in PySCF, on ωB97X-D3(BJ) structures (or in a few cases ωB97X-V's) that the learned potential OrbMol-v2 proposed, with harmonic thermal terms. Each is one reaction of free molecules in the gas, which was listed by rule, and the pair may react faster in another way. Against measurements on small molecules, ωB97M-V missed three of our five marks. Its reaction enthalpies are off by 7 kJ/mol on average (8%) in 27 cases with no transition metal, which passed, and by 20 (24%) in 14 with one, which missed. Its 16 rates of abstraction are off threefold on average, which passed. Its 12 other rates are off twentyfold, and their changes between like cases by 106%, which missed. The worst are its only two of transition metals: Ti(NMe2)4 with NH3 is ten million times too slow, for no known reason, and Fe(CO)4 with H2, which changes spin, 20,000 times too fast. Its 20 activation energies are off by 7 kJ/mol (42%), which missed. In that order CCSD(T), which lacks that Ti case, is off by 6%, 16%, elevenfold, eightfold and 21%. Four more cases have no calculated rate. Nearly all the rates are of silanes and germanes, and none is of Mo, W, Ru, Rh or Ir, nor of an exchange between centres, a silylation, an addition to an oxo or a transfer of O."], "members": [{"member": "InHF2 + AlH3 → InH2F + AlH2F", "note": "Its own record has doubts.", "ωB97M-V": -134.3, "PW6B95-D3(BJ)": -133.2, "PBE0-D3(BJ)": -132.0, "r²SCAN-D4": -132.4}, {"member": "InHF2 + BH3 → InH2F + BH2F", "ωB97M-V": -96.1, "PW6B95-D3(BJ)": -98.6, "PBE0-D3(BJ)": -98.3, "r²SCAN-D4": -93.5}, {"member": "InHF2 + H2 → InH2F + HF", "ωB97M-V": 42.4, "PW6B95-D3(BJ)": 44.8, "PBE0-D3(BJ)": 37.1, "r²SCAN-D4": 52.6}, {"member": "InHF2 + SiH4 → InH2F + SiH3F", "note": "Its own record has doubts.", "ωB97M-V": -70.4, "PW6B95-D3(BJ)": -68.2, "PBE0-D3(BJ)": -66.6, "r²SCAN-D4": -65.2}], "agreement": {"margin": 4.0, "all methods": {"on_each_member's_sign": {"agree": 4, "disagree": 0}, "on_each_pair's_order": {"agree": 6, "disagree": 0}}, "PW6B95-D3(BJ) against ωB97M-V": {"on_each_member's_sign": {"agree": 4, "disagree": 0}, "on_each_pair's_order": {"agree": 6, "disagree": 0}, "mean_difference": 0.8, "mean_absolute_difference_as_percent_of_the_mean_size": 2.4, "mean_absolute_difference_in_changes_between_members_as_percent_of_their_mean_size": 2.8}, "PBE0-D3(BJ) against ωB97M-V": {"on_each_member's_sign": {"agree": 4, "disagree": 0}, "on_each_pair's_order": {"agree": 6, "disagree": 0}, "mean_difference": -0.35, "mean_absolute_difference_as_percent_of_the_mean_size": 4.0, "mean_absolute_difference_in_changes_between_members_as_percent_of_their_mean_size": 5.7}, "r²SCAN-D4 against ωB97M-V": {"on_each_member's_sign": {"agree": 4, "disagree": 0}, "on_each_pair's_order": {"agree": 6, "disagree": 0}, "mean_difference": 4.98, "mean_absolute_difference_as_percent_of_the_mean_size": 5.8, "mean_absolute_difference_in_changes_between_members_as_percent_of_their_mean_size": 4.9}}}, {"quantity": "the enthalpy of the fastest path's highest saddle over the free reactants at 298 K, in kJ/mol", "methods_and_checks": ["Single points in def2-TZVPD in PySCF, on ωB97X-D3(BJ) structures (or in a few cases ωB97X-V's) that the learned potential OrbMol-v2 proposed, with harmonic thermal terms. Each is one reaction of free molecules in the gas, which was listed by rule, and the pair may react faster in another way. Against measurements on small molecules, ωB97M-V missed three of our five marks. Its reaction enthalpies are off by 7 kJ/mol on average (8%) in 27 cases with no transition metal, which passed, and by 20 (24%) in 14 with one, which missed. Its 16 rates of abstraction are off threefold on average, which passed. Its 12 other rates are off twentyfold, and their changes between like cases by 106%, which missed. The worst are its only two of transition metals: Ti(NMe2)4 with NH3 is ten million times too slow, for no known reason, and Fe(CO)4 with H2, which changes spin, 20,000 times too fast. Its 20 activation energies are off by 7 kJ/mol (42%), which missed. In that order CCSD(T), which lacks that Ti case, is off by 6%, 16%, elevenfold, eightfold and 21%. Four more cases have no calculated rate. Nearly all the rates are of silanes and germanes, and none is of Mo, W, Ru, Rh or Ir, nor of an exchange between centres, a silylation, an addition to an oxo or a transfer of O."], "members": [{"member": "InHF2 + H2 → InH2F + HF", "ωB97M-V": 77.0, "PW6B95-D3(BJ)": 79.2, "PBE0-D3(BJ)": 67.3, "r²SCAN-D4": 66.8}, {"member": "InHF2 + SiH4 → InH2F + SiH3F", "note": "Its own record has doubts.", "ωB97M-V": 0.4, "PW6B95-D3(BJ)": -2.6, "PBE0-D3(BJ)": -2.5, "r²SCAN-D4": -5.9}], "agreement": {"margin": 4.0, "all methods": {"on_each_member's_sign": {"agree": 1, "disagree": 0, "too_close_to_tell": 1}, "on_each_pair's_order": {"agree": 1, "disagree": 0}}, "PW6B95-D3(BJ) against ωB97M-V": {"on_each_member's_sign": {"agree": 1, "disagree": 0, "too_close_to_tell": 1}, "on_each_pair's_order": {"agree": 1, "disagree": 0}, "mean_difference": -0.4, "mean_absolute_difference_as_percent_of_the_mean_size": 6.7, "mean_absolute_difference_in_changes_between_members_as_percent_of_their_mean_size": 6.8}, "PBE0-D3(BJ) against ωB97M-V": {"on_each_member's_sign": {"agree": 1, "disagree": 0, "too_close_to_tell": 1}, "on_each_pair's_order": {"agree": 1, "disagree": 0}, "mean_difference": -6.3, "mean_absolute_difference_as_percent_of_the_mean_size": 16.3, "mean_absolute_difference_in_changes_between_members_as_percent_of_their_mean_size": 8.9}, "r²SCAN-D4 against ωB97M-V": {"on_each_member's_sign": {"agree": 1, "disagree": 0, "too_close_to_tell": 1}, "on_each_pair's_order": {"agree": 1, "disagree": 0}, "mean_difference": -8.25, "mean_absolute_difference_as_percent_of_the_mean_size": 21.3, "mean_absolute_difference_in_changes_between_members_as_percent_of_their_mean_size": 5.1}}}]}